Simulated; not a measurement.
{"material": "amorphous Ge₃₅Si₂₀S₄₅", "family": "chalcogenide glasses", "design": {"Ge": 35, "As": 0, "Sb": 0, "Si": 20, "Ga": 0, "chalcogens": {"S": 100}}, "nominal_atomic_percent": {"Ge": 35, "Si": 20, "S": 45.0}, "method": "One small cell of this glass, which a learned potential quenched from the melt. r²SCAN-D3 in the DFT code relaxed the atoms without spin, in a cell whose volume the potential had set, and HSE06 was run on the result. A gap lies between a cell's highest filled and lowest empty levels at Γ. The gap without tail states leaves about four orbitals per hundred atoms out of each band. The formation energy is from the elements' crystals, with no correction. The quench is many orders of magnitude faster than any real melt's, and the glass has no hydrogen or pores, so a deposited film may be denser or lighter. This composition may crystallise or unmix when it is really melted. In tests r²SCAN-D3 lowered the potential's resting cells by 20 to 75 meV/atom, so the potential's structures are approximate.", "check_against_measurements": "None of these values has been checked against measurements.", "atoms_in_the_cell": {"Ge": 28, "S": 36, "Si": 16}, "shows_crystalline_order": false, "formation_energy_ev_per_atom": -0.244, "r2scan_gap_ev": 0.784, "r2scan_gap_without_tail_states_ev": 1.681, "hse06_gap_ev": 1.099, "hse06_gap_without_tail_states_ev": 2.101, "relaxation": {"converged": true, "steps": 12, "energy_change_ev": -2.364, "largest_force_left_ev_per_angstrom": 0.05}, "structure_from_the_learned_potential": {"cubic_cell_side_angstrom": 13.078, "positions_angstrom": {"Ge": [[6.322, 3.471, 0.224], [9.447, 9.134, 9.024], [10.479, 9.868, 11.109], [9.637, 7.938, 12.365], [3.99, 7.355, 1.057], [3.527, 11.365, 2.474], [6.813, 10.441, 10.888], [3.617, 9.796, 11.645], [0.622, 7.932, 10.475], [3.089, 7.691, 10.502], [8.773, 2.77, 8.752], [3.799, 7.439, 8.186], [6.194, 7.864, 7.671], [7.546, 12.842, 0.012], [12.902, 10.266, 10.931], [8.127, 6.295, 10.986], [3.132, 5.143, 7.396], [6.459, 6.055, 5.923], [3.951, 3.18, 4.07], [8.591, 8.871, 1.329], [7.286, 8.257, 9.817], [9.726, 12.007, 12.099], [5.961, 5.206, 11.61], [5.639, 6.172, 2.466], [4.612, 9.736, 0.827], [5.103, 3.954, 6.264], [1.498, 10.56, 12.637], [6.884, 10.386, 0.32]], "S": [[1.7, 5.822, 5.715], [5.265, 3.776, 9.941], [12.789, 8.556, 5.115], [13.031, 6.449, 12.104], [4.748, 11.142, 10.277], [0.079, 2.148, 11.355], [10.761, 3.651, 7.746], [1.998, 7.47, 2.152], [8.244, 12.544, 8.054], [12.799, 6.997, 8.402], [2.944, 1.373, 9.889], [2.412, 8.929, 7.142], [4.984, 1.699, 12.709], [0.658, 12.013, 9.682], [5.415, 7.305, 4.364], [7.294, 12.764, 4.633], [8.328, 1.13, 1.742], [10.068, 3.074, 12.141], [5.592, 3.901, 2.426], [6.652, 9.848, 6.606], [8.011, 5.105, 8.742], [10.348, 0.249, 10.312], [7.762, 6.492, 1.542], [4.36, 10.85, 4.534], [11.244, 5.441, 1.695], [2.62, 4.216, 12.164], [9.522, 7.541, 4.384], [1.971, 12.78, 12.912], [11.386, 12.962, 0.313], [7.737, 2.508, 6.609], [8.997, 4.074, 3.951], [4.974, 0.374, 6.802], [4.279, 0.924, 3.306], [10.071, 10.59, 5.818], [1.332, 10.806, 3.01], [12.039, 8.877, 1.604]], "Si": [[1.365, 0.446, 11.018], [9.695, 5.414, 7.411], [3.905, 2.752, 11.192], [8.761, 5.736, 5.273], [11.286, 1.312, 11.857], [0.892, 7.569, 6.591], [3.78, 6.07, 12.1], [11.564, 7.146, 0.397], [10.691, 7.468, 7.887], [9.19, 4.856, 1.964], [7.103, 0.502, 6.58], [8.629, 2.952, 0.674], [5.151, 12.771, 4.771], [8.544, 10.533, 7.328], [10.768, 8.542, 5.828], [1.072, 9.302, 1.574]]}}, "structure_relaxed_by_dft": {"cubic_cell_side_angstrom": 13.078, "positions_angstrom": {"Ge": [[6.365, 3.445, 0.327], [9.364, 9.323, 9.013], [10.436, 9.939, 11.098], [9.705, 7.906, 12.336], [4.079, 7.337, 0.92], [3.405, 11.593, 2.281], [6.406, 10.056, 11.199], [3.645, 9.827, 11.461], [0.7, 8.047, 10.389], [3.185, 7.717, 10.298], [8.801, 2.819, 9.103], [3.833, 7.296, 7.965], [6.214, 7.899, 7.501], [7.382, 12.869, 12.895], [12.893, 10.348, 10.939], [8.043, 6.464, 10.969], [3.034, 4.851, 7.83], [6.512, 5.946, 5.928], [3.899, 3.401, 4.025], [8.767, 8.731, 1.422], [7.219, 8.321, 9.684], [9.622, 12.075, 12.029], [6.009, 5.186, 11.695], [5.647, 6.129, 2.442], [4.663, 9.741, 0.72], [5.104, 3.947, 6.29], [1.585, 10.556, 12.587], [7.039, 10.348, 0.507]], "S": [[1.588, 5.453, 5.986], [5.476, 3.647, 10.084], [12.75, 8.165, 5.002], [0.111, 6.454, 11.939], [4.807, 11.298, 10.242], [0.027, 2.161, 11.155], [10.746, 3.604, 7.949], [2.06, 7.365, 1.943], [8.329, 12.668, 7.774], [12.778, 7.039, 8.448], [3.019, 1.381, 10.0], [2.42, 8.775, 6.961], [4.868, 1.809, 13.006], [0.668, 11.994, 9.573], [5.347, 7.131, 4.353], [7.058, 0.324, 4.552], [8.479, 0.964, 1.627], [10.067, 3.109, 12.156], [5.967, 3.895, 2.61], [6.762, 9.838, 6.388], [8.065, 5.192, 8.98], [10.306, 0.259, 10.198], [7.815, 6.404, 1.534], [4.563, 10.948, 4.174], [11.325, 5.52, 1.724], [2.645, 4.312, 12.088], [9.306, 7.642, 4.586], [1.826, 12.776, 12.889], [11.415, 12.89, 0.165], [7.077, 2.698, 7.108], [9.336, 4.103, 4.099], [4.806, 0.057, 6.915], [3.669, 1.134, 3.742], [10.307, 10.599, 5.772], [1.328, 10.696, 3.065], [12.12, 8.889, 1.351]], "Si": [[1.314, 0.437, 10.957], [9.757, 5.425, 7.612], [3.961, 2.777, 11.323], [8.838, 5.73, 5.424], [11.268, 1.294, 11.761], [0.941, 7.354, 6.522], [3.822, 6.106, 11.955], [11.668, 7.081, 0.229], [10.691, 7.572, 7.972], [9.31, 4.805, 2.074], [6.826, 0.619, 6.623], [8.69, 2.848, 0.727], [4.984, 12.905, 4.789], [8.61, 10.617, 7.127], [10.816, 8.505, 5.834], [1.172, 9.285, 1.558]]}}, "run_times": ["a learned potential's quench at 0.5 K/ps in LAMMPS, 4 melts to a run, 4 runs (400 atoms): 5,236 to 5,360 s each on 4 vCPUs (AMD EPYC).", "a learned potential's quench of 6 small cells in LAMMPS (80 atoms): 155 s on 4 vCPUs (AMD EPYC).", "r²SCAN-D3 relaxation, 6 runs (80 atoms): 80 to 170 s each on 16 vCPUs (AMD EPYC, Intel Xeon).", "r²SCAN-D3 single point, 6 runs (80 atoms): 8 to 28 s each on 16 vCPUs (AMD EPYC, Intel Xeon).", "HSE06 single point, 6 runs (80 atoms): 16 to 38 s each on 16 vCPUs (AMD EPYC)."]}